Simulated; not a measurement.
{"formula": "Tl2Ra3O6", "space_group": "I4/mmm", "property": "orbital make-up of the electronic states", "method": {"name": "r²SCAN, with Löwdin's projections of the states", "program": "our DFT code", "known_error": "In our tests on 61 crystals, our DFT code and VASP agreed within 0.05 eV on a centre and 1 point on a share nine times in ten, but another choice of orbitals often changes a share by 10 to 60% of itself, and typically moves a centre by 0.1 eV, or by 0.3 for an early metal's d and 0.7 for a metal's p."}, "notes": ["Our DFT code projects the states on free atoms' orbitals, made orthogonal by Löwdin's method, and our own script averages over energy, so counts and shares are approximate.", "A shell's centre is the mean energy of the middle 80% of its filled states, over all its element's atoms, and its marks are the means around their 10% and 90% points. Its count includes its share of the bonds, so a formally empty shell has one too.", "What a shell has below the lowest energy that is counted, as in the 2s bands of N, O and F, is left out, so its count can be short.", "Energies are from the Fermi level, and states are counted down to −12 eV, or −17 for Tl 6s. A shell may have gaps between its marks, so its centre is a mean and needn't be a level. Weight in a distant band can pull a mark far out, and the centre too.", "Densities of states are of both spins, and are converged to about 5%, except beside narrow peaks and in dips. Those at the Fermi level are averaged over about 0.1 eV, so beside a steep edge they take in its tail.", "The rest of the states lies in shells that aren't named, such as most elements' outer s, or in no orbital, as between the atoms. Most metals' empty p shells aren't projected on, so their neighbours' counts and shares take in part of that weight.", "The empty d shell of Ra is projected on for the shares, and not for the counts.", "The d shell of Ra is wide enough to take in part of the neighbours' states, so its weight at the Fermi level can be too high.", "These states are calculated without spin–orbit coupling, which would split Tl 6p.", "The remaining notes are on the crystal's structure and ground state.", "Nearly all the compounds of Ra from which the hull is built are copies of like elements' compounds, so a missing competing phase is likelier than usual."], "caution": "The crystal's structure or ground state is in some doubt; see the notes after the results.", "values": {"filled_shells": {"Tl 6s": {"electrons_per_atom": 0.8, "centre_eV": -5.66, "lower_mark_eV": -7.2, "upper_mark_eV": -3.9}, "Tl 6p": {"electrons_per_atom": 0.9, "centre_eV": -3.36, "lower_mark_eV": -9.5, "upper_mark_eV": -1.5}, "O 2p": {"electrons_per_atom": 5.2, "centre_eV": -1.74, "lower_mark_eV": -4.8, "upper_mark_eV": -0.9}}, "states_at_the_fermi_level_per_eV_per_atom": 0.075, "mean_states_per_eV_per_atom_in_ranges_from_the_fermi_level": {"−1.5 to 0 eV": 0.96, "−0.3 to 0 eV": 0.097, "0 to 0.3 eV": 0.032, "0 to 1.5 eV": 0.045}, "shares_at_the_fermi_level_percent": {"O 2p": 78, "Tl 6s": 5, "Tl 6p": 2, "Ra 6d": 1, "the rest": 13}, "states_at_the_fermi_level_per_eV_per_atom_of_its_element": {"Tl 6s": 0.022, "Tl 6p": 0.009, "Ra 6d": 0.003, "O 2p": 0.11}}, "structure": {"cell": {"a": 4.387, "c": 22.242}, "sites": [["Tl", "4e", 0, 0, 0.3981], ["Ra", "2a", 0, 0, 0], ["Ra", "4e", 0, 0, 0.1819], ["O", "4e", 0, 0, 0.3005], ["O", "8g", 0, 0.5, 0.0842]], "relaxed_in": "r²SCAN", "starting_structure": "a guess, made by putting other elements into another crystal's structure, with its cell estimated from like compounds, by learned potentials and a fit to DFT's volumes"}, "ground_state": {"method": "r²SCAN", "program": "our DFT code", "energy_above_hull_meV_per_atom": 0, "magnetic_order": "none"}, "notes_on_the_results": {"notes": ["Within 1.5 eV of the Fermi level the density of states, per eV and atom and averaged over about 0.1 eV, is highest (2.21) at −1.45 eV. It stays above half of that from −1.83 to −0.83 eV, which reaches beyond those 1.5 eV. Within 1.5 eV of the Fermi level it is lowest (0.026) at +0.20 eV.", "The remaining notes are on the crystal's structure and ground state.", "The ground state's bands, in r²SCAN, touch or overlap only slightly, and that functional can close a real gap."]}, "run_times": {"this_property": ["Our DFT code, r²SCAN single point with density of states, 2 runs (11 atoms, 8×8×8 k-mesh, 15×15×15 k-mesh for the density of states): 44 to 77 s each on 16 vCPUs (Intel Xeon).", "Of these, the runs added for the analysis of the shells (methods run: r²SCAN) used 21 vCPU-minutes.", "Of these, the runs added for the analysis of the Fermi level (methods run: r²SCAN) used 12 vCPU-minutes.", "A calculation may also rest on runs that weren't added for it."]}}